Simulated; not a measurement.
{"material": "Pbca ZnSb(010) on Pbam PbZrO₃(100)", "family": "junctions of semiconductors and insulators", "design": {"substrate": "PbZrO3", "film": "ZnSb", "fit": 1}, "method": "One abrupt interface between two stoichiometric slabs in vacuum, at 0 K, with the film strained to the substrate. Indices are on the axes of each space group's standard setting. Each crystal was relaxed beforehand in r²SCAN+rVV10 in VASP. The learned potential PET-MAD ranked its faces and endings, and with D3 chose the arrangement, and but for magnetic metals and some other magnets set the film's thinning and inner displacements and each slab's far face, which DFT holds as they are. r²SCAN+rVV10 in our DFT code (PAW, 480 eV, dipole correction) relaxed up to 6 Å on each side of the interface, and the same atoms of each slab alone, for up to three pairs of endings. The values are those of the pair with the highest work of separation less the cost of its two cuts, which is the potential's less what the bare slabs gain in DFT. Band edges are those of the unstrained bulk crystals in HSE06, plus any spin–orbit shift, lined up by the atoms' potentials in each slab's middle, and followed to the interface along any field there. The spin–orbit shifts of PbZrO₃ are HSE06's own, on that build. They're how far the whole zone's edges move, against the mean potential, when the coupling is turned on. The spin–orbit shifts of ZnSb are from r²SCAN in VASP.", "check_against_measurements": {"summary": "The valence offsets were compared with published measurements on 103 pairs, whatever face was measured, and the conduction offsets on 40, many of them derived from measured gaps. They were 0.91 and 0.93 eV off (root mean square). Half of the valence offsets were within 0.38 eV, but 19 missed by over 1 eV, and the worst by 3.9 eV. Sorted afterwards, those with a face that is said to be made neutral by a partly filled plane, or with a warning of a field, did no better than predicting no change, and those with a gap of over 6 eV were about 1.2 eV off. The work and the dipole are unchecked. About a fifth of the library was added after this comparison: most of its magnets, ordered alloys and semimetals, every crystal of over 24 atoms, and those with Pr, Nd or a noble gas.", "properties": {"valence offset": {"bar": "missed, with a mean error in a change of 0.92 eV, against a bar of 0.35 and 1.76 for predicting no change", "least_change_taken_as_resolved": "0.95 eV"}, "conduction offset": {"bar": "missed, with a mean error in a change of 0.70 eV, against a bar of 0.35 and 1.42 for predicting no change", "least_change_taken_as_resolved": "0.95 eV"}}}, "warnings": ["Only those faces of PbZrO₃ that have small cells were tried, so it may have one of lower energy.", "Nothing tests how far the two crystals would react in time, or whether this interface could be grown. Other faces, endings or oxygen contents can give very different values."], "caution": "Some of these results are doubtful; see the notes after them.", "substrate": {"formula": "PbZrO3", "space_group": "Pbam", "lattice_lengths_A": [5.88, 11.804, 8.193], "face": "(100)", "cells_in_the_ending": 1, "outer_planes_before_relaxing": "PbO₂, PbZr₂ at 0.4 Å, O₆ at 1.7 Å, O₂ at 1.9 Å (the cut goes through a plane of Pb₂Zr₄O₂, and leaves it partly filled, with PbZr₂O₂)", "on_the_relaxed_bare_face": "each element's outermost atom lies at a depth of 0.0 Å for O, 0.6 Å for Zr and 0.8 Å for Pb", "hse06_gap_eV": 3.46, "r2scan_rvv10_gap_without_spin_orbit_coupling_eV": 3.12, "spin_orbit_coupling_included": true, "bare_ionisation_energy_eV": 5.49, "bare_electron_affinity_eV": 2.03}, "film": {"formula": "ZnSb", "space_group": "Pbca", "lattice_lengths_A": [6.194, 7.691, 8.097], "face": "(010)", "cells_in_the_ending": 1, "outer_planes_before_relaxing": "Zn₂Sb₂, Zn₂Sb₂ at 1.5 Å", "on_the_relaxed_bare_face": "each element's outermost atom lies at a depth of 0.0 Å for Sb and 0.9 Å for Zn", "note": "The lattice lengths are the unstrained crystal's, and the bare levels the strained film's.", "hse06_gap_eV": 0.57, "r2scan_rvv10_gap_without_spin_orbit_coupling_eV": 0.43, "spin_orbit_coupling_included": true, "bare_ionisation_energy_eV": 4.49, "bare_electron_affinity_eV": 3.91}, "fit": "2 cells of ZnSb(010) on 1 of PbZrO₃(100), with [001] along [001], in 96.7 Å² and 236 atoms; the film is strained by +1.2% and −4.7% in the plane and +1.4% along its normal", "values": {"valence_offset_eV": 1.3, "conduction_offset_eV": -1.58, "work_of_separation_J_per_m2": 0.45, "shortest_distance_across_A": 1.92, "interface_dipole_eV": 0.3, "alignment": "straddling (type I), with the lower conduction edge in ZnSb and the higher valence edge in ZnSb"}, "standard_errors": {"valence_offset_eV": 0.09, "conduction_offset_eV": 0.09, "interface_dipole_eV": 0.05}, "definitions": {"valence_offset_eV": "The film's valence edge less the substrate's.", "conduction_offset_eV": "The film's conduction edge less the substrate's.", "work_of_separation_J_per_m2": "The energy to part the interface into two relaxed slabs, with the film still strained.", "shortest_distance_across_A": "The shortest distance between an atom of the substrate and one of the film.", "interface_dipole_eV": "How far joining raises the film's levels against the substrate's, from where a common vacuum level puts them.", "standard_errors": "Rough allowances for tied endings, a field in a slab, charge in r²SCAN's bands or a semimetal's gap on the k-mesh. They aren't statistical, and leave out the method's own error."}, "search": ["the learned potential PET-MAD, with D3's dispersion, relaxed 32 placings of 2 pairs of endings, and has a work of separation of 0.50 J/m² for this one", "PbZrO₃ ends, before relaxing and in one cell of its face, in PbO₂, PbZr₂ at 0.4 Å, O₆ at 1.7 Å, O₂ at 1.9 Å (the cut goes through a plane of Pb₂Zr₄O₂, and leaves it partly filled, with PbZr₂O₂)", "ZnSb ends, before relaxing and in one cell of its face, in Zn₂Sb₂, Zn₂Sb₂ at 1.5 Å"], "other_endings": ["in the same DFT with PbZrO₃ ending in O₂, Pb₂Zr₂ at 0.4 Å, O₆ at 1.7 Å, O₂ at 1.9 Å (the cut goes through a plane of Pb₃Zr₄O₃, and leaves it partly filled, with Pb₂Zr₂O), which ranks 0.00 J/m² behind: valence offset +1.48 eV, conduction offset −1.40 eV, dipole +0.39 eV and work of separation 0.46 J/m², with a bare ionisation energy of 5.58 eV for PbZrO₃ and Zn–O nearest across (its joined cell's furthest atom, of O, moved 0.87 Å)", "another pair of endings ties with the first, in this ranking or in the potential's alone, so its values could have come first"], "bonding": "shortest distance across 1.92 Å (Zn–O, the film's atom first); contacts within 1.17 times their covalent radii and 0.7 Å of both atoms' shortest: Zn–O 1.0 per nm² at 1.92 Å, Sb–Zr 2.1 per nm² at 3.23–3.33 Å", "structure": {"cell_A": [[8.193, 0.0, 0.0], [0.0, 11.804, 0.0], [0.0, 0.0, 60.48]], "symbols": "O Pb O Zr Zr Pb O O O O O O O O O Pb Pb O Zr Zr Zr Zr O Pb Pb O O O O O O O O O O Pb Pb O Zr Zr Zr Zr O Pb Pb O O O O O O O O O O Pb Pb O Zr Zr Zr Zr O Pb Pb O O O O O O O O O O Pb Pb O Zr Zr Zr Zr O Pb Pb O O O O O O O O O O Pb Pb O Zr Zr Zr Zr O Pb Pb O O O O O O O O O O Pb Pb O Zr Zr Zr Zr O Pb Pb O O O O O O O O O Pb Zr Zr O Pb O Zn Zn Sb Sb Sb Sb Zn Zn Zn Zn Sb Sb Sb Sb Zn Zn Zn Zn Sb Sb Sb Sb Zn Zn Zn Zn Sb Sb Sb Sb Zn Zn Zn Zn Sb Sb Sb Sb Zn Zn Zn Zn Sb Sb Sb Sb Zn Zn Zn Zn Sb Sb Sb Sb Zn Zn Zn Zn Sb Sb Sb Sb Zn Zn Zn Zn Sb Sb Sb Sb Zn Zn Zn Zn Sb Sb Sb Sb Zn Zn Zn Zn Sb Sb Sb Sb Zn Zn Zn Zn Sb Sb Sb Sb Zn Zn", "substrate_atoms": 140, "positions_from_the_learned_potential_A": [[0.01, 1.38, 7.83], [8.18, 10.06, 8.51], [4.1, 1.5, 7.88], [2.04, 1.48, 8.42], [6.16, 1.47, 8.42], [4.09, 4.59, 8.7], [2.06, 3.02, 9.53], [6.14, 3.01, 9.54], [5.6, 5.87, 9.83], [2.59, 5.87, 9.83], [6.25, 11.74, 9.62], [1.96, 11.76, 9.63], [6.77, 8.96, 9.81], [1.41, 8.96, 9.81], [8.19, 4.58, 11.17], [4.1, 7.16, 10.97], [8.19, 7.52, 10.91], [4.1, 3.99, 11.17], [6.12, 10.35, 11.18], [2.07, 10.35, 11.18], [6.19, 4.46, 11.21], [2.0, 4.46, 11.21], [4.1, 9.98, 11.3], [8.19, 1.55, 11.45], [4.09, 1.71, 11.52], [0.0, 10.82, 11.59], [6.3, 2.72, 12.44], [1.9, 2.72, 12.44], [2.41, 11.7, 12.76], [5.79, 11.7, 12.75], [2.29, 5.88, 12.69], [5.9, 5.88, 12.69], [1.7, 8.87, 12.71], [6.49, 8.87, 12.71], [0.0, 1.11, 13.83], [4.1, 10.35, 13.84], [0.0, 10.28, 13.89], [4.1, 1.86, 13.97], [2.05, 7.37, 14.07], [6.14, 7.37, 14.07], [2.05, 1.47, 14.17], [6.14, 1.47, 14.17], [4.1, 7.76, 14.28], [0.0, 4.38, 14.36], [4.1, 4.45, 14.41], [0.0, 7.01, 14.42], [1.79, 3.09, 15.41], [6.41, 3.09, 15.41], [5.75, 5.9, 15.59], [2.44, 5.9, 15.59], [5.96, 0.0, 15.59], [2.23, 0.0, 15.59], [6.41, 8.72, 15.78], [1.79, 8.72, 15.78], [0.0, 4.79, 16.77], [4.1, 7.35, 16.78], [0.0, 7.42, 16.83], [4.1, 4.04, 16.91], [6.14, 10.34, 17.01], [2.05, 10.34, 17.01], [6.14, 4.43, 17.11], [2.05, 4.43, 17.11], [4.1, 9.95, 17.22], [0.0, 1.52, 17.3], [4.1, 1.45, 17.35], [0.0, 10.69, 17.36], [6.41, 2.82, 18.35], [1.79, 2.82, 18.35], [2.44, 0.0, 18.53], [5.75, 0.0, 18.53], [2.23, 5.9, 18.53], [5.96, 5.9, 18.53], [1.79, 8.99, 18.72], [6.41, 8.99, 18.72], [0.0, 1.11, 19.71], [4.1, 10.35, 19.72], [0.0, 10.28, 19.77], [4.1, 1.86, 19.85], [2.05, 7.37, 19.96], [6.14, 7.37, 19.96], [2.05, 1.47, 20.06], [6.14, 1.47, 20.06], [4.1, 7.76, 20.16], [0.0, 4.38, 20.24], [4.1, 4.45, 20.29], [0.0, 7.01, 20.3], [1.79, 3.09, 21.29], [6.41, 3.09, 21.29], [5.75, 5.9, 21.48], [2.44, 5.9, 21.48], [5.96, 0.0, 21.48], [2.23, 0.0, 21.48], [6.41, 8.72, 21.66], [1.79, 8.72, 21.66], [0.0, 4.79, 22.65], [4.1, 7.35, 22.66], [0.0, 7.42, 22.71], [4.1, 4.04, 22.79], [6.14, 10.34, 22.9], [2.05, 10.34, 22.9], [6.14, 4.43, 23.0], [2.05, 4.43, 23.0], [4.1, 9.95, 23.1], [8.17, 1.44, 23.27], [4.1, 1.35, 23.16], [0.0, 10.63, 23.21], [6.53, 2.93, 24.36], [1.64, 2.96, 24.38], [2.37, 0.14, 24.27], [5.82, 0.12, 24.29], [2.2, 5.91, 24.4], [6.0, 5.88, 24.43], [1.88, 9.11, 24.66], [6.33, 9.09, 24.63], [8.18, 0.96, 25.6], [4.1, 10.04, 25.56], [8.19, 10.19, 25.63], [4.09, 1.87, 25.69], [2.04, 7.35, 25.87], [6.17, 7.35, 25.87], [2.09, 1.48, 25.88], [6.08, 1.44, 25.91], [4.11, 7.75, 25.54], [8.18, 4.26, 26.09], [4.13, 4.65, 26.12], [0.01, 7.38, 26.01], [1.42, 2.85, 27.24], [6.7, 2.9, 27.2], [5.54, 6.01, 27.29], [2.66, 5.98, 27.28], [6.02, 0.04, 27.48], [2.27, 11.8, 27.33], [5.89, 8.8, 27.53], [2.39, 8.76, 27.58], [4.05, 7.12, 28.6], [6.19, 10.3, 28.66], [2.09, 10.39, 28.59], [4.12, 10.27, 29.49], [8.13, 1.75, 28.5], [0.07, 10.45, 28.77], [1.44, 7.54, 51.74], [7.48, 4.6, 51.72], [3.31, 9.13, 52.65], [5.61, 6.18, 52.65], [1.74, 4.94, 51.01], [7.18, 7.89, 51.03], [3.78, 6.93, 50.87], [5.15, 9.87, 50.87], [1.39, 9.73, 48.62], [7.53, 6.78, 48.64], [3.34, 7.85, 48.42], [5.59, 4.9, 48.43], [1.5, 6.16, 47.15], [7.41, 9.1, 47.14], [3.46, 4.28, 46.99], [5.47, 7.22, 46.97], [1.37, 7.22, 44.73], [7.56, 4.28, 44.71], [3.32, 9.11, 44.56], [5.59, 6.16, 44.55], [1.53, 4.9, 43.24], [7.44, 7.83, 43.25], [3.47, 6.78, 43.07], [5.48, 9.72, 43.08], [1.39, 9.72, 40.82], [7.57, 6.78, 40.83], [3.34, 7.84, 40.65], [5.63, 4.9, 40.66], [1.5, 6.16, 39.35], [7.41, 9.1, 39.34], [3.46, 4.28, 39.19], [5.47, 7.22, 39.17], [1.37, 7.22, 36.93], [7.56, 4.28, 36.91], [3.32, 9.11, 36.76], [5.59, 6.16, 36.75], [1.51, 4.91, 35.48], [7.44, 7.84, 35.47], [3.45, 6.82, 35.21], [5.47, 9.7, 35.32], [1.32, 9.95, 32.95], [7.82, 6.86, 33.04], [3.04, 7.92, 32.79], [5.77, 4.95, 32.91], [1.47, 6.15, 31.24], [7.37, 9.11, 31.43], [3.34, 4.59, 32.14], [5.48, 7.49, 32.12], [1.44, 1.64, 51.74], [7.48, 10.5, 51.72], [3.31, 3.23, 52.65], [5.61, 0.27, 52.65], [1.74, 10.84, 51.01], [7.18, 1.99, 51.03], [3.78, 1.03, 50.87], [5.15, 3.97, 50.87], [1.39, 3.82, 48.62], [7.53, 0.88, 48.64], [3.34, 1.95, 48.42], [5.59, 10.81, 48.43], [1.5, 0.26, 47.15], [7.41, 3.2, 47.14], [3.46, 10.18, 46.99], [5.47, 1.32, 46.97], [1.37, 1.32, 44.73], [7.56, 10.18, 44.71], [3.32, 3.2, 44.56], [5.59, 0.26, 44.55], [1.53, 10.8, 43.24], [7.44, 1.93, 43.25], [3.47, 0.88, 43.07], [5.48, 3.82, 43.08], [1.39, 3.82, 40.82], [7.57, 0.88, 40.83], [3.34, 1.94, 40.65], [5.63, 10.8, 40.66], [1.5, 0.26, 39.35], [7.41, 3.2, 39.34], [3.46, 10.18, 39.19], [5.47, 1.32, 39.17], [1.37, 1.32, 36.93], [7.56, 10.18, 36.91], [3.32, 3.2, 36.76], [5.59, 0.26, 36.75], [1.5, 10.8, 35.46], [7.44, 1.94, 35.47], [3.43, 0.87, 35.3], [5.48, 3.81, 35.3], [1.05, 3.96, 33.06], [7.79, 0.95, 33.03], [3.11, 2.0, 32.92], [5.74, 10.83, 32.96], [1.57, 0.28, 31.36], [7.37, 3.22, 31.35], [3.73, 10.36, 31.38], [5.51, 1.59, 32.16]], "relaxed_positions_A": [[0.01, 1.38, 7.83], [8.18, 10.06, 8.51], [4.1, 1.5, 7.88], [2.04, 1.48, 8.42], [6.16, 1.47, 8.42], [4.09, 4.59, 8.7], [2.06, 3.02, 9.53], [6.14, 3.01, 9.54], [5.6, 5.87, 9.83], [2.59, 5.87, 9.83], [6.25, 11.74, 9.62], [1.96, 11.76, 9.63], [6.77, 8.96, 9.81], [1.41, 8.96, 9.81], [8.19, 4.58, 11.17], [4.1, 7.16, 10.97], [8.19, 7.52, 10.91], [4.1, 3.99, 11.17], [6.12, 10.35, 11.18], [2.07, 10.35, 11.18], [6.19, 4.46, 11.21], [2.0, 4.46, 11.21], [4.1, 9.98, 11.3], [8.19, 1.55, 11.45], [4.09, 1.71, 11.52], [0.0, 10.82, 11.59], [6.3, 2.72, 12.44], [1.9, 2.72, 12.44], [2.41, 11.7, 12.76], [5.79, 11.7, 12.75], [2.29, 5.88, 12.69], [5.9, 5.88, 12.69], [1.7, 8.87, 12.71], [6.49, 8.87, 12.71], [0.0, 1.11, 13.83], [4.1, 10.35, 13.84], [0.0, 10.28, 13.89], [4.1, 1.86, 13.97], [2.05, 7.37, 14.07], [6.14, 7.37, 14.07], [2.05, 1.47, 14.17], [6.14, 1.47, 14.17], [4.1, 7.76, 14.28], [0.0, 4.38, 14.36], [4.1, 4.45, 14.41], [0.0, 7.01, 14.42], [1.79, 3.09, 15.41], [6.41, 3.09, 15.41], [5.75, 5.9, 15.59], [2.44, 5.9, 15.59], [5.96, 0.0, 15.59], [2.23, 0.0, 15.59], [6.41, 8.72, 15.78], [1.79, 8.72, 15.78], [0.0, 4.79, 16.77], [4.1, 7.35, 16.78], [0.0, 7.42, 16.83], [4.1, 4.04, 16.91], [6.14, 10.34, 17.01], [2.05, 10.34, 17.01], [6.14, 4.43, 17.11], [2.05, 4.43, 17.11], [4.1, 9.95, 17.22], [0.0, 1.52, 17.3], [4.1, 1.45, 17.35], [0.0, 10.69, 17.36], [6.41, 2.82, 18.35], [1.79, 2.82, 18.35], [2.44, 0.0, 18.53], [5.75, 0.0, 18.53], [2.23, 5.9, 18.53], [5.96, 5.9, 18.53], [1.79, 8.99, 18.72], [6.41, 8.99, 18.72], [0.0, 1.11, 19.71], [4.1, 10.35, 19.72], [0.0, 10.28, 19.77], [4.1, 1.86, 19.85], [2.05, 7.37, 19.96], [6.14, 7.37, 19.96], [2.05, 1.47, 20.06], [6.14, 1.47, 20.06], [4.1, 7.76, 20.16], [0.0, 4.38, 20.24], [4.1, 4.45, 20.29], [0.0, 7.01, 20.3], [1.79, 3.09, 21.29], [6.41, 3.09, 21.29], [5.75, 5.9, 21.48], [2.44, 5.9, 21.48], [5.96, 0.0, 21.48], [2.23, 0.0, 21.48], [6.41, 8.72, 21.66], [1.79, 8.72, 21.66], [0.0, 4.79, 22.65], [4.1, 7.35, 22.66], [0.0, 7.42, 22.71], [4.1, 4.04, 22.79], [6.14, 10.34, 22.9], [2.05, 10.34, 22.9], [6.14, 4.43, 23.0], [2.05, 4.43, 23.0], [4.1, 9.95, 23.1], [8.18, 1.44, 23.27], [4.1, 1.34, 23.13], [0.0, 10.62, 23.23], [6.54, 2.94, 24.37], [1.62, 2.96, 24.38], [2.36, 0.15, 24.27], [5.82, 0.13, 24.28], [2.23, 5.91, 24.41], [5.98, 5.9, 24.42], [1.9, 9.12, 24.67], [6.32, 9.11, 24.65], [8.18, 0.97, 25.62], [4.1, 10.04, 25.55], [8.2, 10.21, 25.63], [4.09, 1.89, 25.7], [2.04, 7.35, 25.87], [6.18, 7.36, 25.87], [2.1, 1.48, 25.87], [6.07, 1.45, 25.89], [4.11, 7.75, 25.58], [8.18, 4.25, 26.06], [4.14, 4.68, 26.09], [0.02, 7.39, 26.02], [1.41, 2.85, 27.24], [6.69, 2.9, 27.19], [5.56, 6.02, 27.29], [2.67, 5.99, 27.28], [6.06, 0.05, 27.48], [2.22, 11.8, 27.34], [5.89, 8.81, 27.56], [2.4, 8.77, 27.58], [4.09, 7.13, 28.58], [6.19, 10.31, 28.67], [2.1, 10.38, 28.6], [4.11, 10.31, 29.52], [8.11, 1.72, 28.44], [0.07, 10.43, 28.86], [1.41, 7.58, 51.77], [7.45, 4.64, 51.75], [3.28, 9.17, 52.68], [5.58, 6.21, 52.68], [1.71, 4.98, 51.05], [7.15, 7.93, 51.06], [3.75, 6.97, 50.9], [5.12, 9.91, 50.9], [1.36, 9.77, 48.65], [7.5, 6.82, 48.67], [3.31, 7.89, 48.46], [5.56, 4.94, 48.46], [1.47, 6.2, 47.19], [7.38, 9.14, 47.17], [3.43, 4.32, 47.02], [5.44, 7.26, 47.0], [1.34, 7.26, 44.76], [7.53, 4.32, 44.74], [3.29, 9.14, 44.59], [5.56, 6.2, 44.58], [1.5, 4.94, 43.28], [7.4, 7.87, 43.28], [3.44, 6.82, 43.11], [5.45, 9.76, 43.12], [1.35, 9.76, 40.85], [7.53, 6.82, 40.86], [3.31, 7.88, 40.68], [5.6, 4.94, 40.69], [1.47, 6.2, 39.39], [7.38, 9.14, 39.37], [3.43, 4.32, 39.22], [5.44, 7.26, 39.2], [1.34, 7.26, 36.96], [7.53, 4.32, 36.94], [3.29, 9.14, 36.79], [5.56, 6.2, 36.78], [1.48, 4.93, 35.49], [7.41, 7.85, 35.49], [3.4, 6.84, 35.27], [5.45, 9.72, 35.39], [1.32, 10.01, 32.92], [7.78, 6.88, 33.03], [3.02, 7.95, 32.84], [5.73, 4.96, 32.93], [1.47, 6.22, 31.24], [7.33, 9.16, 31.46], [3.31, 4.58, 32.1], [5.44, 7.51, 32.09], [1.41, 1.68, 51.77], [7.45, 10.54, 51.75], [3.28, 3.27, 52.68], [5.58, 0.31, 52.68], [1.71, 10.88, 51.05], [7.15, 2.03, 51.06], [3.75, 1.07, 50.9], [5.12, 4.01, 50.9], [1.36, 3.86, 48.65], [7.5, 0.92, 48.67], [3.31, 1.99, 48.46], [5.56, 10.84, 48.46], [1.47, 0.3, 47.19], [7.38, 3.24, 47.17], [3.43, 10.22, 47.02], [5.44, 1.36, 47.0], [1.34, 1.36, 44.76], [7.53, 10.22, 44.74], [3.29, 3.24, 44.59], [5.56, 0.3, 44.58], [1.5, 10.84, 43.28], [7.4, 1.97, 43.28], [3.44, 0.92, 43.11], [5.45, 3.86, 43.12], [1.35, 3.86, 40.85], [7.53, 0.92, 40.86], [3.31, 1.97, 40.68], [5.6, 10.84, 40.69], [1.47, 0.3, 39.39], [7.38, 3.24, 39.37], [3.43, 10.22, 39.22], [5.44, 1.36, 39.2], [1.34, 1.36, 36.96], [7.53, 10.22, 36.94], [3.29, 3.24, 36.79], [5.56, 0.3, 36.78], [1.47, 10.81, 35.47], [7.4, 1.96, 35.49], [3.39, 0.9, 35.34], [5.46, 3.84, 35.34], [0.99, 4.03, 33.03], [7.77, 0.99, 33.02], [3.09, 2.03, 32.95], [5.72, 10.84, 33.02], [1.55, 0.36, 31.36], [7.29, 3.26, 31.34], [3.73, 10.43, 31.39], [5.47, 1.57, 32.13]], "largest_force_eV_per_A": 0.034}, "notes_on_the_results": {"warnings": ["PbZrO₃'s bare levels, and so the dipole, are those of its partly filled plane, and may be far from a real surface's. So may the line-up, where the crystals hardly bond.", "The comparison with measurements had no search of the whole zone, and took every spin–orbit shift from r²SCAN, so it doesn't test how the edges of PbZrO₃ and ZnSb are found here."]}, "run_times": ["structure search with the learned potential PET-MAD and D3 (236 atoms): 1,203 s on 16 vCPUs (AMD EPYC).", "r²SCAN+rVV10 potentials and edges of a bulk crystal in our DFT code, 2 runs (16 to 40 atoms): 7 to 16 s each on 16 vCPUs (AMD EPYC, Intel Xeon).", "HSE06 band edges of a bulk crystal in our DFT code (40 atoms): 50 s on 60 vCPUs (AMD EPYC).", "HSE06 band edges of a bulk crystal in our DFT code (16 atoms): 23 s on 16 vCPUs (AMD EPYC).", "r²SCAN+rVV10 relaxation of a slab in our DFT code, 5 runs (96 to 236 atoms): 120 to 2,859 s each on 16 vCPUs (Intel Xeon).", "r²SCAN+rVV10 single point of a slab in our DFT code, 2 runs (236 atoms): 474 to 549 s each on 60 vCPUs (AMD EPYC).", "r²SCAN+rVV10 single point of a slab in our DFT code, 3 runs (96 to 140 atoms): 110 to 137 s each on 16 vCPUs (AMD EPYC, Intel Xeon).", "HSE06 band edges of PbZrO₃, at listed points and over the zone, in our DFT code (40 atoms): 43 s on 16 vCPUs (AMD EPYC).", "HSE06 band edges of PbZrO₃ over the zone, without and with spin–orbit coupling, each started from r²SCAN, in our DFT code (40 atoms): 4,002 s on 16 vCPUs (Intel Xeon).", "HSE06 band edges of ZnSb, at listed points and over the zone, in our DFT code (16 atoms): 21 s on 16 vCPUs (AMD EPYC)."]}